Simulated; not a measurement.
{"formula": "Y2Sc3Si4", "space_group": "Pnma", "property": "plasma frequency and Fermi velocity", "method": {"name": "r²SCAN", "program": "The DFT code and BoltzTraP2 26.3.1", "known_error": "In our tests on 28 metals, its plasma frequencies missed the measured ones by 13% in the median and were mostly too high, most of all in the magnets Fe and FeSn, at 1.7 and 2.6 times the measured."}, "notes": ["BoltzTraP2 interpolated the bands from 150 irreducible k-points. The sums over the Fermi surface are at 300 K, without spin–orbit coupling. The plasma frequency is Drude's, unscreened. All electrons are taken to have one mean free path λ, which isn't calculated. Correlations that make electrons heavier are left out."], "values": {"plasma_frequency_eV": 1.62, "rms_fermi_velocity_1e5_m_per_s": 1.6, "resistivity_times_mean_free_path_1e-16_ohm_m2": 33.5, "lowest_plasma_frequency_eV": 1.24, "highest_plasma_frequency_eV": 1.98, "resistivity_times_mean_free_path_along_best_axis_1e-16_ohm_m2": 23.1, "resistivity_times_mean_free_path_along_worst_axis_1e-16_ohm_m2": 49.1}, "structure": {"cell": {"a": 7.092, "b": 13.987, "c": 7.402}, "sites": [["Y", "8d", 0.0111, 0.0974, 0.176], ["Sc", "4c", 0.3373, 0.25, 0.002], ["Sc", "8d", 0.1698, 0.1257, 0.6765], ["Si", "4c", 0.2138, 0.25, 0.3732], ["Si", "4c", 0.4664, 0.25, 0.6162], ["Si", "8d", 0.1578, 0.5388, 0.4645]], "relaxed_in": "r²SCAN", "starting_structure": "a guess, made by putting other elements into another crystal's structure, and relaxing or resizing it with learned potentials"}, "ground_state": {"method": "r²SCAN", "program": "dft", "energy_above_hull_meV_per_atom": 0, "magnetic_order": "none"}, "notes_on_the_results": {"notes": ["The plasma frequency is 1.98 eV along c, 1.55 along a and 1.24 along b, with a root mean square of 1.62. On their own k-mesh, these sums have 0.80 states per eV and atom at the Fermi level.", "The resistivity times λ is 23.1 × 10⁻¹⁶ Ω m² along c, 38.5 along a and 49.1 along b, with a harmonic mean of 33.5."]}, "run_times": {"this_property": ["r²SCAN single point with band energies, 5 runs (36 atoms, 64 k-points): from 45 s (bands at 64 k-points) to 3.2 min (bands at 320 k-points) on 16 vCPUs (Intel Xeon), summing to 8.5 min.", "BoltzTraP2, band interpolation and Boltzmann transport, 3 runs (36 atoms, 16 bands): from 2 s (27 irreducible k-points) to 2 s (150 irreducible k-points) on 4 vCPUs (AMD EPYC), summing to 6 s.", "Together these used 2.3 vCPU-hours."]}}